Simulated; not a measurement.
{"series": "Adsorption of WCl5 on α-Al₂O₃(0001)", "what_changes": "how the surface is ended", "about": "These values are gathered from the members' own records, and the series may have further members that aren't given here. A pair of members is compared in the methods that have both. The methods disagree on it if two put it in opposite orders, each by more than any stated margin, and it's otherwise too close to tell if one is within that margin. Signs are counted likewise. A percentage is null where the mean size is within the margin. Agreement between methods doesn't show that they're right.", "quantities": [{"quantity": "adsorption energy, in eV", "methods_and_checks": ["Plane-wave PAW DFT, with one adsorbate in a periodic slab's cell. A learned potential proposed the poses, r²SCAN+rVV10 relaxed the best, and the other functionals took its lowest structure, which they relaxed again on metals and left as it was elsewhere, so another form may be lower in them. Each value is for the lowest structure found in which the adsorbate stays whole, counted from the clean slab and the free adsorbate, and is negative for binding. A member that reacted in every start, or in effect in its lowest structure, is missing. Reactions weren't searched for and no barrier was calculated, so a member with no remark on a lower product may be only metastable too. Members can also differ in their cell, as each one's coverage shows, and unlike surfaces in their slab's thickness and in how fully they're ended."], "members": [{"member": "bare α-Al₂O₃(0001)", "note": "0.7 per nm²; W bonded to the surface's O at 1.79 Å, with 2 Al–O bonds of the slab opened; the search also met a lower product of a reaction, at -3.41 eV in r²SCAN+rVV10; its class is unchecked against measurements", "r²SCAN+rVV10": -3.15, "rev-vdW-DF2": -2.93, "RPBE-D3": -3.07, "HSE06-D3": -3.29, "ωB97M-V": -3.22}, {"member": "fluorinated α-Al₂O₃(0001), with 15.3 bridging F per nm²", "note": "0.7 per nm²; no bond to the surface; its class is unchecked against measurements", "r²SCAN+rVV10": -0.39, "rev-vdW-DF2": -0.32, "RPBE-D3": -0.43, "HSE06-D3": -0.59, "ωB97M-V": -0.43}, {"member": "hydroxylated α-Al₂O₃(0001), with 15.3 bridging OH per nm²", "note": "0.7 per nm²; W bonded to the surface's O at 1.80 Å, hydrogen-bonded, with 1 Al–O and 1 O–H bonds of the slab opened; its class is unchecked against measurements", "r²SCAN+rVV10": -2.11, "rev-vdW-DF2": -1.98, "RPBE-D3": -2.03, "HSE06-D3": -2.43, "ωB97M-V": -2.16}], "agreement": {"margin": 0.05, "all methods": {"on_each_member's_sign": {"agree": 3, "disagree": 0}, "on_each_pair's_order": {"agree": 3, "disagree": 0}}, "rev-vdW-DF2 against r²SCAN+rVV10": {"on_each_member's_sign": {"agree": 3, "disagree": 0}, "on_each_pair's_order": {"agree": 3, "disagree": 0}, "mean_difference": 0.14, "mean_absolute_difference_as_percent_of_the_mean_size": 7.4, "mean_absolute_difference_in_changes_between_members_as_percent_of_their_mean_size": 5.4}, "RPBE-D3 against r²SCAN+rVV10": {"on_each_member's_sign": {"agree": 3, "disagree": 0}, "on_each_pair's_order": {"agree": 3, "disagree": 0}, "mean_difference": 0.04, "mean_absolute_difference_as_percent_of_the_mean_size": 3.5, "mean_absolute_difference_in_changes_between_members_as_percent_of_their_mean_size": 4.3}, "HSE06-D3 against r²SCAN+rVV10": {"on_each_member's_sign": {"agree": 3, "disagree": 0}, "on_each_pair's_order": {"agree": 3, "disagree": 0}, "mean_difference": -0.22, "mean_absolute_difference_as_percent_of_the_mean_size": 11.7, "mean_absolute_difference_in_changes_between_members_as_percent_of_their_mean_size": 6.5}, "ωB97M-V against r²SCAN+rVV10": {"on_each_member's_sign": {"agree": 3, "disagree": 0}, "on_each_pair's_order": {"agree": 3, "disagree": 0}, "mean_difference": -0.0533, "mean_absolute_difference_as_percent_of_the_mean_size": 2.8, "mean_absolute_difference_in_changes_between_members_as_percent_of_their_mean_size": 1.1}}}]}